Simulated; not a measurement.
{"material": "amorphous Al₄₇Si₃₇Y₁₆ oxynitride with 5% N", "family": "silicate, aluminate and oxynitride glasses", "design": {"Al": 47, "Mg": 0, "Sr": 0, "La": 0, "Y": 16, "Sc": 0, "Ta": 0, "Ti": 0, "nitrogen": 5}, "nominal_atomic_percent": {"Al": 17.78, "Si": 13.99, "Y": 6.05, "O": 59.07, "N": 3.11}, "method": "One small cell of this glass, which a learned potential quenched from the melt. r²SCAN in the DFT code relaxed the atoms without spin, in a cell whose volume the potential had set, and HSE06 was run on the result. A gap lies between a cell's highest filled and lowest empty levels at Γ, so tail and defect states count. The formation energy is from the elements' crystals and O₂ and N₂ molecules, with no correction. The quench is many orders of magnitude faster than any real melt's, and the glass has no hydrogen or pores, so a deposited film may be denser or lighter. This composition may crystallise, unmix or lose nitrogen when it is really melted.", "check_against_measurements": "None of these values has been checked against measurements.", "atoms_in_the_cell": {"Al": 15, "N": 2, "O": 49, "Si": 11, "Y": 5}, "shows_crystalline_order": false, "formation_energy_ev_per_atom": -3.068, "r2scan_gap_ev": 3.951, "hse06_gap_ev": 4.91, "relaxation": {"converged": true, "steps": 6, "energy_change_ev": -0.089, "largest_force_left_ev_per_angstrom": 0.062}, "structure_from_the_learned_potential": {"cubic_cell_side_angstrom": 10.191, "positions_angstrom": {"Al": [[5.352, 7.048, 9.806], [4.011, 2.983, 7.968], [8.109, 1.244, 1.218], [4.345, 5.314, 2.21], [1.358, 7.715, 7.77], [7.757, 2.337, 4.343], [3.652, 2.691, 0.623], [1.277, 5.78, 3.104], [7.261, 6.236, 1.859], [6.437, 3.137, 2.195], [9.27, 3.864, 2.384], [6.373, 7.75, 7.121], [9.609, 2.947, 7.951], [1.762, 0.631, 6.968], [2.198, 0.1, 3.831]], "N": [[1.292, 9.876, 5.311], [9.279, 3.261, 4.117]], "O": [[3.529, 8.997, 3.712], [4.732, 3.592, 1.744], [1.341, 7.36, 4.054], [2.967, 1.931, 7.004], [7.656, 7.05, 6.153], [0.218, 5.091, 1.879], [4.881, 7.036, 6.562], [3.919, 6.277, 9.039], [5.547, 6.252, 1.235], [6.613, 6.844, 8.594], [3.665, 1.224, 3.728], [2.85, 9.18, 0.773], [2.69, 5.844, 1.955], [6.619, 9.495, 6.997], [4.151, 1.15, 0.041], [5.69, 2.934, 8.429], [9.342, 5.848, 4.645], [5.336, 1.674, 6.101], [7.632, 4.493, 1.951], [8.238, 7.084, 0.701], [0.897, 0.726, 10.157], [2.0, 2.807, 1.281], [0.465, 3.303, 9.393], [9.549, 2.359, 1.345], [5.856, 9.833, 4.513], [1.397, 4.664, 4.515], [9.137, 8.459, 4.423], [5.18, 10.003, 1.946], [0.084, 7.833, 6.539], [8.298, 9.819, 0.796], [7.211, 6.918, 3.452], [4.329, 5.343, 3.952], [8.886, 8.477, 8.791], [7.82, 1.059, 5.573], [4.046, 4.498, 6.905], [8.201, 1.716, 8.424], [0.694, 6.468, 8.845], [7.406, 1.645, 2.734], [3.285, 3.67, 9.422], [5.139, 8.763, 9.856], [0.235, 1.504, 7.268], [8.145, 4.103, 8.714], [1.791, 9.373, 8.004], [1.193, 0.1, 2.454], [0.328, 8.438, 0.729], [6.979, 2.402, 0.437], [6.236, 3.271, 4.039], [2.505, 6.685, 6.833], [9.84, 4.253, 6.707]], "Si": [[0.47, 8.411, 5.042], [1.329, 9.682, 0.983], [7.136, 2.836, 9.034], [6.31, 0.462, 5.867], [4.335, 9.829, 0.526], [8.268, 7.068, 4.631], [8.945, 8.47, 0.234], [3.88, 6.032, 7.441], [4.692, 10.122, 3.457], [10.042, 4.396, 5.079], [0.733, 2.265, 0.434]], "Y": [[1.74, 5.154, 10.176], [8.779, 6.185, 8.119], [8.974, 10.095, 7.292], [4.254, 3.194, 4.935], [3.476, 7.101, 4.778]]}}, "structure_relaxed_by_dft": {"cubic_cell_side_angstrom": 10.191, "positions_angstrom": {"Al": [[5.359, 7.059, 9.808], [4.032, 2.976, 7.963], [8.127, 1.246, 1.199], [4.333, 5.311, 2.201], [1.375, 7.702, 7.78], [7.768, 2.315, 4.331], [3.648, 2.694, 0.607], [1.285, 5.758, 3.101], [7.258, 6.244, 1.875], [6.434, 3.125, 2.186], [9.263, 3.859, 2.382], [6.374, 7.767, 7.133], [9.634, 2.925, 7.955], [1.787, 0.606, 7.01], [2.16, 0.096, 3.838]], "N": [[1.303, 9.844, 5.349], [9.278, 3.259, 4.116]], "O": [[3.503, 8.998, 3.679], [4.727, 3.588, 1.747], [1.354, 7.337, 4.063], [2.944, 1.939, 7.038], [7.652, 7.056, 6.157], [0.204, 5.095, 1.882], [4.884, 7.056, 6.566], [3.919, 6.305, 9.036], [5.545, 6.26, 1.24], [6.615, 6.842, 8.595], [3.624, 1.236, 3.759], [2.857, 9.172, 0.777], [2.682, 5.83, 1.925], [6.591, 9.512, 6.991], [4.125, 1.156, 10.186], [5.714, 3.002, 8.45], [9.352, 5.844, 4.644], [5.313, 1.711, 6.151], [7.619, 4.496, 1.974], [8.222, 7.112, 0.725], [0.911, 0.721, 10.167], [2.007, 2.819, 1.282], [0.504, 3.274, 9.385], [9.559, 2.369, 1.33], [5.797, 9.877, 4.535], [1.397, 4.643, 4.502], [9.149, 8.443, 4.424], [5.15, 10.057, 1.943], [0.09, 7.793, 6.549], [8.302, 9.834, 0.75], [7.202, 6.907, 3.477], [4.321, 5.359, 3.942], [8.901, 8.457, 8.775], [7.79, 1.06, 5.578], [4.068, 4.507, 6.902], [8.21, 1.741, 8.407], [0.691, 6.444, 8.837], [7.42, 1.652, 2.713], [3.296, 3.687, 9.416], [5.159, 8.78, 9.859], [0.238, 1.468, 7.273], [8.182, 4.131, 8.757], [1.817, 9.346, 8.021], [1.173, 0.084, 2.451], [0.325, 8.432, 0.716], [6.983, 2.407, 0.432], [6.213, 3.22, 4.031], [2.513, 6.668, 6.821], [9.835, 4.24, 6.704]], "Si": [[0.483, 8.386, 5.055], [1.332, 9.67, 0.975], [7.163, 2.863, 9.034], [6.275, 0.495, 5.888], [4.325, 9.84, 0.516], [8.278, 7.058, 4.642], [8.946, 8.468, 0.215], [3.889, 6.036, 7.439], [4.645, 10.139, 3.453], [10.049, 4.385, 5.08], [0.751, 2.252, 0.439]], "Y": [[1.722, 5.129, 10.17], [8.8, 6.176, 8.061], [8.984, 10.078, 7.253], [4.252, 3.203, 4.938], [3.498, 7.128, 4.787]]}}, "run_times": ["a learned potential's quench at 7 K/ps in LAMMPS, 4 melts to a run, 4 runs (399 to 402 atoms): 3,874 to 4,392 s each on 4 vCPUs (AMD EPYC).", "a learned potential's quench of 6 small cells in LAMMPS (79 atoms): 276 s on 4 vCPUs (AMD EPYC).", "r²SCAN relaxation, 6 runs (79 to 82 atoms): 23 to 48 s each on 16 vCPUs (AMD EPYC).", "r²SCAN single point, 6 runs (79 to 82 atoms): 6 to 8 s each on 16 vCPUs (AMD EPYC, Intel Xeon).", "HSE06 single point, 6 runs (79 to 82 atoms): 12 to 24 s each on 16 vCPUs (AMD EPYC, Intel Xeon)."]}